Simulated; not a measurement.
{"formula": "Fr3Os2O8", "space_group": "R-3m", "property": "Bader charges", "method": {"name": "r²SCAN, with Bader's analysis of the density", "program": "our DFT code", "known_error": "In our tests on over 100 crystals, our DFT code's and VASP's mean charges of an element differed by 0.01 e in the median, and by about 0.3 e at most, in perchlorates, where our DFT code's match a calculation with all the electrons."}, "notes": ["A Bader charge is not an oxidation state: in a salt it's usually smaller, and in an alloy it also counts how the atoms share the space.", "Our own script averages the atoms' charges, and gives any maximum of the density on a bond between two like atoms of a non-metal or metalloid to those atoms.", "Electrons between the atoms, as in an electride, count as an atom's unless the density has a maximum there.", "The values leave out spin–orbit coupling.", "The remaining notes are on the crystal's structure and ground state.", "Nearly all the compounds of Fr from which the hull is built are copies of like elements' compounds, so a missing competing phase is likelier than usual.", "Without a U, r²SCAN can turn an insulating oxide or halide with moments into a metal.", "The magnetic orders were compared without spin–orbit coupling, which is strong on Os, and can change which is lowest.", "r²SCAN can give a metal moments that are too large, or that the real one lacks, and can choose the wrong order."], "caution": "The crystal's structure or ground state is in some doubt; see the notes after the results.", "values": {"mean_charges_e": {"Fr": 0.92, "Os": 2.42, "O": -0.95}, "mean_basin_volumes_Å3": {"Fr": 38.8, "Os": 14.2, "O": 18.7}}, "structure": {"cell": {"a": 6.545, "c": 23.819}, "sites": [["Fr", "3a", 0, 0, 0], ["Fr", "6c", 0, 0, 0.2025], ["Os", "6c", 0, 0, 0.4074], ["O", "6c", 0, 0, 0.3335], ["O", "18h", 0.1467, 0.8533, 0.5672]], "relaxed_in": "r²SCAN", "starting_structure": "a guess, made by putting other elements into another crystal's structure, with its cell estimated from like compounds, by learned potentials and a fit to DFT's volumes"}, "ground_state": {"method": "r²SCAN", "program": "our DFT code", "energy_above_hull_meV_per_atom": 0, "magnetic_order": "ferromagnetic", "kind_of_order_is_decided_in_this_method": false}, "notes_on_the_results": {"notes": ["The remaining notes are on the crystal's structure and ground state.", "The magnetic order is undecided, since the lowest states are too close to rank with confidence.", "A distortion to a lower symmetry strains the crystal by up to 0.2% and shifts atoms by up to 0.09 Å, which is averaged out in the structure that is given."]}, "run_times": {"this_property": ["Our DFT code, r²SCAN single point with Bader charges (13 atoms, 320 k-points, spin-polarised): 84 s on 16 vCPUs (Intel Xeon)."]}}